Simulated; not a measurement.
{"subject": "A substitution in water: the Si–O bond of Si(OH)₃–OH, attacked in water by OH⁻ with N(CH₃)₄⁺, with 3 further water molecules", "context": "The molecule can be a dissolved product of etching. The etchant is met in concentrated TMAH. Clusters and etchants are crossed systematically, so this needn't be a workable etch, and one step's rate isn't a film's etch rate.", "cluster_smiles": "O[Si:1](O)(O)[OH:2]", "etchant_smiles": "[OH-:3].C[N+](C)(C)C", "numbered_atoms": "1 is the centre, 2 leaves it, and 3 or an atom like it attacks. Protons on N, O, S and halogens are free to move, so the names are of the starting forms.", "total_charge": 0, "method": {"search": "A learned potential (OrbMol-v2), with a correction for the solvent that we fitted to DFT, searched at random for the complexes, intermediates and saddles, with protons passing directly or by way of the other molecules. It kept only paths on which the named etchant breaks the named bond, though a water may bind the centre too, and which leave the cluster's other bonds whole. So an attack by another of the molecules, on another bond or on a capping group may be faster. Most of that search ran on a quicker network that we taught to copy the potential, which then refined the lowest. All structures are closed shells, so no path by way of radicals, or of the solid's own electrons and holes, was searched.", "structures_and_vibrations": "B3LYP-D4 in PySCF, in a C-PCM continuum of water with SMD's radii (but at least 2 Å for metals), then converged the lowest candidates, followed each saddle downhill to both its ends by relaxations in short steps, and gave the vibrations, by differences of its forces. Its basis is def2-SVP on H to F, and def2-TZVP on heavier atoms without the main groups' f functions, with diffuse functions on N, chalcogens and halogens. Every structure, vibration and energy here is from DFT or beyond. ", "energies": "Final energies are single points by PySCF, in the def2-TZVPD basis with density fitting, in SMD's continuum of water at 25 °C, with SMD18's radii for Br and I and at least 2 Å for each metal. Elements past Kr have def2's scalar-relativistic core potentials, and there is no other relativity, no spin–orbit coupling and no counterpoise correction. The second continuum is C-PCM, with 1.2 times the van der Waals radii (1.32 Å for H, and at least 2.4 Å for metals) and no surface tensions. The values in a vacuum are on the same structures. There most ions with two or more negative charges don't bind their last electrons, which only the basis holds in.", "charges_and_bond_orders": "Charges, Wiberg's bond orders (both in intrinsic atomic orbitals) and frontier levels are ωB97M-V's in SMD. Atoms are numbered by their lines in that point's own structure, and angles are in degrees.", "free_energies": "A free energy adds to each method's energy the zero-point and thermal terms of a rigid rotor and harmonic oscillator, with Grimme's free-rotor entropy for soft modes, at 1 mol/L. Each state is the lowest arrangement that was found for it, with no symmetry number or entropy of conformers, so values are for one bond. Changes of conformer and of hydrogen bonds, the moves of protons away from an intermediate's centre or within the reactants' and products' complexes, and a metal's uptake of water are all taken to be fast.", "barriers_and_rates": "The barrier is the largest rise in free energy along the path, from the separate reactants, their complex, or any intermediate that is reached before that rise's top. B3LYP-D4, with estimated thermal terms, judges which minima off the path are so reached. But where such a minimum seemed deep enough to raise the barrier, and its way in lay within about 30 kJ/mol of that top, ωB97M-V at 25 °C settles it for all methods. Every method's barrier is along the path that is lowest by ωB97M-V, which needn't be its own lowest. Rates are Eyring's, with no tunnelling or recrossing. The continuum is that of pure water at 25 °C at every temperature, which is a rough stand-in for a hot or concentrated bath, and its own entropy is counted in the energy. Bringing molecules together costs a gas's entropy here, so a barrier from the separate reactants probably grows too fast with temperature, by roughly 15 kJ/mol in 100 K, and these rates give no reliable activation energy."}, "known_errors": "These calculations missed their check against measurements, in every method. On 31 measured rates of molecules in water, ωB97M-V's barriers are 13 kJ/mol (17%) off on average, which is over a hundredfold in rate. It orders 49 of 53 clearly different pairs of molecules' rates rightly, but its differences are about as far off as the measured ones are large. Against 19 etch rates of Si, Ge and their compounds, each taken as one site's barrier, it's 27 kJ/mol (30%) off, and orders only 16 of 21 clear pairs rightly, so it doesn't predict selectivities. Its 22 activation energies are 30 kJ/mol (51%) too low on average. No molecule tested an oxidation, fluoride's attack on Si, or any bond of Si or Ge but Si–O, and nothing tested HfO₂, ZrO₂, a low-k film or any III–V compound but AlN. For Si–O bonds, ωB97M-V's barriers are 13 kJ/mol (19%) too high on average for four methylsiloxanes with H₃O⁺ and OH⁻, but 30 (30%) too low against six etch rates of silica. Water's own path also runs in such a bath, so a barrier above water's doesn't mean that this etchant slows the step. In our own tests, three new searches in place of the one, with an earlier and less thorough way of following them up, moved 102 barriers by 4 kJ/mol (6%) on average, 13 of them by over 10, and by at most 26. Converging and vibrating the structures again in a triple-zeta basis on every atom moved 21 smaller cases' barriers by 1.2 kJ/mol (1.4%) on average, and by at most 4. The forces leave out the grid's response. Adding it, on a finer grid, moved 34 structures' free energies by 0.3 kJ/mol on average (0.4% of a typical barrier), and by at most 3.", "separate_reactants": {"about": "The zero of every level is the cluster alone at 1 mol/L, and the etchant together with its waters at 1 mol/L, each in the continuum. That leaves out the coming together of C₄H₁₂N⁺ and OH⁻ from a dilute bath, whose free energy is +6 kJ/mol by ωB97M-V at 1 mol/L, from three waters round each.", "cluster": {"centre": "Si2", "centre's_charge": 1.97, "centre's_neighbours": [{"atoms": "Si2–O5", "group": "OH, which leaves", "length_ang": 1.635, "bond_order": 0.75, "charge": -0.92, "hydrogen_bonds_accepted": 0}, {"atoms": "Si2–O1", "group": "OH", "length_ang": 1.635, "bond_order": 0.75, "charge": -0.92, "hydrogen_bonds_accepted": 0, "angle_from_the_leaving_atom": 114}, {"atoms": "Si2–O3", "group": "OH", "length_ang": 1.635, "bond_order": 0.75, "charge": -0.92, "hydrogen_bonds_accepted": 0, "angle_from_the_leaving_atom": 101}, {"atoms": "Si2–O4", "group": "OH", "length_ang": 1.635, "bond_order": 0.75, "charge": -0.92, "hydrogen_bonds_accepted": 0, "angle_from_the_leaving_atom": 114}], "highest_filled_eV": -11.397, "lowest_empty_eV": 0.559}, "etchant_with_its_waters": {"molecules": "C₄H₁₂N⁺ + OH⁻ + 3 H₂O", "highest_filled_eV": -9.823}}, "mechanism": "associative: the centre takes a new group, and the bond breaks afterwards", "lowest_path_found": [{"point": "the reactants' complex", "molecules": "SiH₃O₄⁻ + C₄H₁₂N⁺ + 4 H₂O", "free_energy_at_25_C_kJ_per_mol": {"ωB97M-V": -17.4, "PBE0-D3(BJ)": -19.1, "r²SCAN-D4": -21.9, "LC-ωPBE-D3(BJ)": -12.8, "ωB97M-V in C-PCM": -23.9}, "energy_without_thermal_terms_by_ωB97M-V_kJ_per_mol": -90.2, "centre": "Si2", "centre's_charge": 1.87, "centre's_neighbours": [{"atoms": "Si2–O5", "group": "O, which leaves", "length_ang": 1.59, "bond_order": 0.95, "charge": -1.08, "hydrogen_bonds_accepted": 2}, {"atoms": "Si2–O1", "group": "OH", "length_ang": 1.653, "bond_order": 0.72, "charge": -0.96, "hydrogen_bonds_accepted": 0, "angle_from_the_leaving_atom": 114}, {"atoms": "Si2–O3", "group": "OH", "length_ang": 1.672, "bond_order": 0.68, "charge": -0.94, "hydrogen_bonds_accepted": 0, "angle_from_the_leaving_atom": 113}, {"atoms": "Si2–O4", "group": "OH", "length_ang": 1.652, "bond_order": 0.71, "charge": -0.95, "hydrogen_bonds_accepted": 0, "angle_from_the_leaving_atom": 115}]}, {"point": "saddle 1", "what": "Between the two ends of its descents, Si2–O6 forms.", "unstable_mode_per_cm": "183i", "that_mode_mostly_changes": ["Si2–O6"], "free_energy_at_25_C_kJ_per_mol": {"ωB97M-V": 30.1, "PBE0-D3(BJ)": 34.8, "r²SCAN-D4": 27.2, "LC-ωPBE-D3(BJ)": 38.6, "ωB97M-V in C-PCM": 21.6}, "energy_without_thermal_terms_by_ωB97M-V_kJ_per_mol": -39.3, "centre": "Si2", "centre's_charge": 1.89, "centre's_neighbours": [{"atoms": "Si2–O5", "group": "OH, which leaves", "length_ang": 1.681, "bond_order": 0.66, "charge": -0.94, "hydrogen_bonds_accepted": 0}, {"atoms": "Si2–O1", "group": "OH", "length_ang": 1.638, "bond_order": 0.75, "charge": -0.93, "hydrogen_bonds_accepted": 0, "angle_from_the_leaving_atom": 96}, {"atoms": "Si2–O3", "group": "OH", "length_ang": 1.661, "bond_order": 0.71, "charge": -0.92, "hydrogen_bonds_accepted": 0, "angle_from_the_leaving_atom": 99}, {"atoms": "Si2–O4", "group": "OH", "length_ang": 1.661, "bond_order": 0.72, "charge": -0.92, "hydrogen_bonds_accepted": 0, "angle_from_the_leaving_atom": 99}, {"atoms": "Si2–O6", "group": "OH", "length_ang": 2.372, "bond_order": 0.22, "charge": -0.9, "hydrogen_bonds_accepted": 2, "angle_from_the_leaving_atom": 179}], "other_imaginary_modes_counted_as_real_per_cm": ["21i"]}, {"point": "intermediate 1", "what": "an adduct", "molecules": "SiH₅O₅⁻ + C₄H₁₂N⁺ + 3 H₂O", "free_energy_at_25_C_kJ_per_mol": {"ωB97M-V": 3.3, "PBE0-D3(BJ)": 12.2, "r²SCAN-D4": 7.0, "LC-ωPBE-D3(BJ)": 9.8, "ωB97M-V in C-PCM": -4.9}, "energy_without_thermal_terms_by_ωB97M-V_kJ_per_mol": -72.8, "centre": "Si2", "centre's_charge": 1.85, "centre's_neighbours": [{"atoms": "Si2–O5", "group": "OH, which leaves", "length_ang": 1.773, "bond_order": 0.55, "charge": -0.91, "hydrogen_bonds_accepted": 1}, {"atoms": "Si2–O1", "group": "OH", "length_ang": 1.695, "bond_order": 0.68, "charge": -0.94, "hydrogen_bonds_accepted": 0, "angle_from_the_leaving_atom": 90}, {"atoms": "Si2–O3", "group": "OH", "length_ang": 1.698, "bond_order": 0.65, "charge": -0.89, "hydrogen_bonds_accepted": 1, "angle_from_the_leaving_atom": 90}, {"atoms": "Si2–O4", "group": "OH", "length_ang": 1.693, "bond_order": 0.67, "charge": -0.93, "hydrogen_bonds_accepted": 0, "angle_from_the_leaving_atom": 89}, {"atoms": "Si2–O6", "group": "OH", "length_ang": 1.788, "bond_order": 0.54, "charge": -0.91, "hydrogen_bonds_accepted": 1, "angle_from_the_leaving_atom": 177}]}, {"point": "saddle 2", "what": "Between the two ends of its descents, Si2–O5 breaks.", "unstable_mode_per_cm": "174i", "that_mode_mostly_changes": ["Si2–O5"], "free_energy_at_25_C_kJ_per_mol": {"ωB97M-V": 32.2, "PBE0-D3(BJ)": 36.6, "r²SCAN-D4": 29.3, "LC-ωPBE-D3(BJ)": 40.3, "ωB97M-V in C-PCM": 24.4}, "energy_without_thermal_terms_by_ωB97M-V_kJ_per_mol": -40.4, "centre": "Si2", "centre's_charge": 1.89, "centre's_neighbours": [{"atoms": "Si2–O5", "group": "OH, which leaves", "length_ang": 2.382, "bond_order": 0.21, "charge": -0.9, "hydrogen_bonds_accepted": 2}, {"atoms": "Si2–O1", "group": "OH", "length_ang": 1.642, "bond_order": 0.74, "charge": -0.93, "hydrogen_bonds_accepted": 0, "angle_from_the_leaving_atom": 84}, {"atoms": "Si2–O3", "group": "OH", "length_ang": 1.656, "bond_order": 0.72, "charge": -0.92, "hydrogen_bonds_accepted": 0, "angle_from_the_leaving_atom": 80}, {"atoms": "Si2–O4", "group": "OH", "length_ang": 1.679, "bond_order": 0.66, "charge": -0.94, "hydrogen_bonds_accepted": 0, "angle_from_the_leaving_atom": 175}, {"atoms": "Si2–O6", "group": "OH", "length_ang": 1.661, "bond_order": 0.72, "charge": -0.92, "hydrogen_bonds_accepted": 0, "angle_from_the_leaving_atom": 81}], "other_imaginary_modes_counted_as_real_per_cm": ["11i"]}, {"point": "the products' complex", "molecules": "SiH₃O₄⁻ + C₄H₁₂N⁺ + 4 H₂O", "free_energy_at_25_C_kJ_per_mol": {"ωB97M-V": -19.0, "PBE0-D3(BJ)": -21.6, "r²SCAN-D4": -23.4, "LC-ωPBE-D3(BJ)": -14.8, "ωB97M-V in C-PCM": -29.4}, "energy_without_thermal_terms_by_ωB97M-V_kJ_per_mol": -86.2, "centre": "Si2", "centre's_charge": 1.87, "centre's_neighbours": [{"atoms": "Si2–O5", "group": "OH₂, which leaves", "length_ang": 3.716, "bond_order": 0, "charge": -0.81, "hydrogen_bonds_accepted": 1}, {"atoms": "Si2–O1", "group": "OH", "length_ang": 1.655, "bond_order": 0.72, "charge": -0.95, "hydrogen_bonds_accepted": 0}, {"atoms": "Si2–O3", "group": "OH", "length_ang": 1.673, "bond_order": 0.68, "charge": -0.94, "hydrogen_bonds_accepted": 0}, {"atoms": "Si2–O4", "group": "OH", "length_ang": 1.653, "bond_order": 0.72, "charge": -0.96, "hydrogen_bonds_accepted": 0}, {"atoms": "Si2–O13", "group": "O", "length_ang": 1.587, "bond_order": 0.94, "charge": -1.08, "hydrogen_bonds_accepted": 2}]}], "barrier": {"at_25_C_kJ_per_mol": {"ωB97M-V": 49.7, "PBE0-D3(BJ)": 55.8, "r²SCAN-D4": 51.1, "LC-ωPBE-D3(BJ)": 53.1, "ωB97M-V in C-PCM": 48.4}, "range_over_the_methods_kJ_per_mol": 7.4, "that_range_as_percent_of_ωB97M-V's_barrier": 15, "by_ωB97M-V_it_runs": "from the reactants' complex to saddle 2", "its_parts_by_ωB97M-V_kJ_per_mol": {"energy_in_a_vacuum": 58.9, "the_continuum": -9.1, "zero_point_energy": -1.6, "thermal_enthalpy": -2.5, "minus_T_times_entropy": 3.9}, "the_same_rise_by_the_structures'_B3LYP-D4_kJ_per_mol": 66.2}, "rates": [{"celsius": 25, "barrier_by_ωB97M-V_kJ_per_mol": 49.7, "log10_of_the_rate_per_second_with_1_mol_per_L_of_etchant_with_its_parts_together": {"ωB97M-V": 4.1, "PBE0-D3(BJ)": 3.0, "r²SCAN-D4": 3.8, "LC-ωPBE-D3(BJ)": 3.5, "ωB97M-V in C-PCM": 4.3}}, {"celsius": 80, "barrier_by_ωB97M-V_kJ_per_mol": 50.1, "log10_of_the_rate_per_second_with_1_mol_per_L_of_etchant_with_its_parts_together": {"ωB97M-V": 5.5, "PBE0-D3(BJ)": 4.6, "r²SCAN-D4": 5.2, "LC-ωPBE-D3(BJ)": 4.9, "ωB97M-V in C-PCM": 5.6}}], "other_saddles_or_held_points": {"about": "These are the structures' own B3LYP-D4 energies, with no thermal terms, above the reactants' complex. None is on the paths above.", "list": [{"between": ["the reactants' complex", "an adduct"], "is_a_saddle": true, "energy_kJ_per_mol": 89.5, "changing_bonds_ang": ["O–H 1.02", "Si–O 2.22", "O–H 1.55"]}, {"between": ["intermediate 1", "an adduct"], "is_a_saddle": true, "energy_kJ_per_mol": 92.1, "changing_bonds_ang": ["O–H 1.20", "O–H 1.23", "O–H 1.52", "O–H 1.04"]}]}, "starts_in_the_search": 9800, "series": ["Si–OH, with OH or OSiH₃ on the centre, in which what changes is the number of OSiH₃ groups on the centre", "Si–OH, with OH or F on the centre, in which what changes is the number of F groups on the centre", "Si(OH)₃ bound to a precursor's leftover group, in which what changes is the group that leaves", "Si–OH, with OH or CH₃ on the centre, in which what changes is the number of CH₃ groups on the centre", "Si(OH)₃–OH with each etchant"], "structures_ang": {"the separate cluster": ["O -0.570 -1.533 0.011", "Si 0.000 -0.001 0.001", "O -1.111 1.107 -0.460", "O 1.263 -0.134 -1.029", "O 0.416 0.558 1.480", "H -1.345 -1.737 0.555", "H -1.536 1.007 -1.324", "H 1.793 0.654 -1.218", "H 1.091 0.079 1.984"], "the reactants' complex": ["O 0.267 -2.032 -2.119", "Si -1.244 -1.473 -1.748", "O -2.297 -2.293 -2.757", "O -1.587 -2.107 -0.261", "O -1.390 0.106 -1.851", "O -2.584 1.500 -0.014", "C 1.824 -0.967 1.223", "N 1.212 0.314 1.705", "C 2.110 0.945 2.725", "C -0.123 0.026 2.323", "C 1.033 1.248 0.546", "O 0.408 1.719 -2.786", "O 2.293 -0.194 -2.429", "O -3.509 -0.757 1.176", "H 1.001 -1.377 -2.199", "H -2.290 -2.014 -3.684", "H -2.320 -1.683 0.246", "H -1.891 1.886 0.541", "H -2.090 0.973 -0.728", "H 1.932 -1.644 2.078", "H 2.804 -0.740 0.786", "H 1.164 -1.406 0.467", "H 1.643 1.874 3.073", "H 2.236 0.244 3.559", "H 3.077 1.157 2.254", "H 0.027 -0.640 3.181", "H -0.568 0.974 2.648", "H -0.756 -0.455 1.571", "H 2.015 1.439 0.099", "H 0.365 0.776 -0.181", "H 0.593 2.181 0.918", "H -0.321 1.092 -2.453", "H 0.185 1.909 -3.709", "H 2.762 -0.376 -3.256", "H 1.696 0.573 -2.632", "H -3.256 0.128 0.802", "H -4.421 -0.906 0.886"], "saddle 1": ["O 0.629 -0.138 -1.778", "Si -0.260 1.149 -2.264", "O -1.237 1.911 -1.158", "O 0.315 2.069 -3.522", "O -1.429 0.267 -3.089", "O 1.376 2.411 -1.099", "C 0.085 -1.792 1.453", "N -1.409 -1.670 1.454", "C -1.794 -0.236 1.658", "C -1.979 -2.502 2.564", "C -1.949 -2.149 0.140", "O 3.761 1.791 -1.897", "O 2.960 -0.274 -0.214", "O 1.592 1.596 1.355", "H 1.435 -0.047 -1.226", "H -0.722 2.459 -0.546", "H 1.047 2.639 -3.242", "H -2.130 0.789 -3.502", "H 1.206 3.363 -1.150", "H 0.348 -2.846 1.308", "H 0.481 -1.182 0.635", "H 0.464 -1.432 2.417", "H -2.888 -0.167 1.668", "H -1.381 0.102 2.616", "H -1.383 0.356 0.832", "H -1.573 -2.138 3.515", "H -1.689 -3.547 2.400", "H -3.070 -2.401 2.549", "H -1.525 -1.530 -0.658", "H -3.042 -2.056 0.158", "H -1.658 -3.198 0.006", "H 4.388 2.431 -1.530", "H 2.838 2.115 -1.605", "H 2.567 0.281 0.497", "H 3.441 0.377 -0.774", "H 0.733 1.232 1.616", "H 1.451 1.966 0.415"], "intermediate 1": ["O -4.018 0.881 0.990", "Si -2.438 0.639 0.424", "O -1.202 0.723 1.586", "O -2.150 0.353 -1.219", "O -2.276 2.377 0.115", "O -2.547 -1.128 0.671", "C 2.113 -0.925 0.675", "N 1.800 -1.064 -0.785", "C 3.005 -1.585 -1.508", "C 0.657 -2.019 -0.962", "C 1.422 0.276 -1.342", "O -0.849 -2.149 2.428", "O 0.882 2.538 1.535", "O -0.077 3.429 -1.002", "H -4.417 0.053 1.293", "H -0.951 -0.128 1.986", "H -2.068 1.167 -1.736", "H -2.441 2.921 0.898", "H -2.835 -1.613 -0.113", "H 2.951 -0.227 0.785", "H 2.381 -1.913 1.068", "H 1.225 -0.539 1.184", "H 3.828 -0.874 -1.372", "H 3.269 -2.561 -1.084", "H 2.756 -1.684 -2.571", "H 0.952 -2.991 -0.551", "H 0.441 -2.105 -2.033", "H -0.214 -1.625 -0.428", "H 0.535 0.634 -0.813", "H 1.206 0.160 -2.411", "H 2.261 0.965 -1.192", "H -1.542 -1.921 1.749", "H -1.346 -2.335 3.238", "H 0.150 1.879 1.591", "H 0.719 2.966 0.669", "H -0.255 4.371 -1.135", "H -0.925 3.054 -0.629"], "saddle 2": ["O 1.228 -0.805 -1.164", "Si 2.157 -1.275 0.106", "O 1.673 -0.868 1.637", "O 1.715 -2.890 0.227", "O 2.821 1.012 0.141", "O 3.778 -1.456 -0.205", "C -2.108 0.357 -0.598", "N -2.520 -0.456 0.593", "C -2.142 -1.891 0.371", "C -1.823 0.060 1.816", "C -4.003 -0.353 0.781", "O 0.879 1.723 -2.374", "O 0.740 2.554 0.289", "O 3.661 1.835 -2.169", "H 1.215 0.116 -1.501", "H 1.798 0.079 1.802", "H 1.857 -3.422 -0.568", "H 3.470 1.182 0.839", "H 4.207 -0.597 -0.344", "H -2.383 1.403 -0.417", "H -1.025 0.261 -0.724", "H -2.632 -0.029 -1.480", "H -2.662 -2.251 -0.525", "H -1.057 -1.949 0.232", "H -2.448 -2.470 1.250", "H -2.144 -0.538 2.677", "H -2.099 1.111 1.956", "H -0.741 -0.038 1.666", "H -4.260 0.701 0.943", "H -4.496 -0.732 -0.121", "H -4.286 -0.953 1.653", "H 0.691 2.142 -1.503", "H 1.848 1.854 -2.486", "H 1.562 1.950 0.313", "H 0.046 2.056 0.745", "H 3.404 1.491 -1.243", "H 4.080 1.084 -2.615"], "the products' complex": ["O 2.267 -1.297 -0.704", "Si 1.271 -0.905 -1.967", "O 2.134 -1.133 -3.382", "O 0.112 -2.080 -1.892", "O -1.667 1.252 -2.690", "O 1.741 2.411 -0.424", "C 0.542 0.137 2.165", "N -0.916 -0.129 1.936", "C -1.416 0.751 0.830", "C -1.681 0.158 3.192", "C -1.105 -1.566 1.551", "O 3.790 0.774 0.272", "O 0.725 0.584 -1.956", "O -2.495 -1.275 -2.179", "H 2.884 -0.593 -0.389", "H 2.541 -2.004 -3.502", "H -0.830 -1.811 -2.021", "H -1.990 1.888 -2.035", "H 1.990 3.149 -0.999", "H 0.884 -0.497 2.991", "H 1.087 -0.104 1.247", "H 0.666 1.196 2.418", "H -1.295 1.797 1.138", "H -2.474 0.524 0.656", "H -0.825 0.550 -0.070", "H -2.744 -0.030 3.003", "H -1.311 -0.502 3.985", "H -1.521 1.208 3.463", "H -0.556 -1.752 0.621", "H -0.718 -2.197 2.359", "H -2.176 -1.747 1.402", "H 3.123 1.472 0.035", "H 4.579 0.988 -0.248", "H -0.720 1.021 -2.399", "H 1.330 1.715 -1.041", "H -2.310 -0.321 -2.392", "H -2.917 -1.635 -2.973"]}, "run_times": ["search by a learned potential (OrbMol-v2) plus a model of solvation (37 atoms): 791 s on 32 vCPUs (AMD EPYC).", "convergence of saddles, with the descents to their ends, by B3LYP-D4 in C-PCM water, in PySCF, 4 runs (37 atoms): 928 to 1,523 s each on 16 vCPUs (AMD EPYC, Intel Xeon).", "relaxation of the lowest candidates by B3LYP-D4 in C-PCM water, in PySCF, 3 runs (37 atoms): 688 to 868 s each on 16 vCPUs (AMD EPYC).", "vibrations by B3LYP-D4 in C-PCM water, in PySCF, 5 runs (37 atoms): 1,077 to 1,370 s each on 32 vCPUs (AMD EPYC).", "def2-TZVPD single points in PySCF, in four functionals in SMD water, and in ωB97M-V also in C-PCM and a vacuum, 7 runs (37 atoms): 1,046 to 1,330 s each on 8 vCPUs (AMD EPYC, Intel Xeon).", "search by a learned potential (OrbMol-v2) plus a model of solvation, 2 runs (3 to 9 atoms): 10 to 208 s each on 4 vCPUs (AMD EPYC).", "relaxation of the lowest candidates by B3LYP-D4 in C-PCM water, in PySCF, 2 runs (3 to 9 atoms): 17 to 57 s each on 4 vCPUs (AMD EPYC).", "vibrations by B3LYP-D4 in C-PCM water, in PySCF, 2 runs (3 to 9 atoms): 7 to 62 s each on 4 vCPUs (AMD EPYC).", "search by a learned potential (OrbMol-v2) plus a model of solvation (28 atoms): 2,044 s on 16 vCPUs (AMD EPYC).", "relaxation of the lowest candidates by B3LYP-D4 in C-PCM water, in PySCF (28 atoms): 419 s on 8 vCPUs (AMD EPYC).", "vibrations by B3LYP-D4 in C-PCM water, in PySCF (28 atoms): 659 s on 16 vCPUs (AMD EPYC).", "def2-TZVPD single points in PySCF, in four functionals in SMD water, and in ωB97M-V also in C-PCM and a vacuum, 3 runs (3 to 28 atoms): 18 to 758 s each on 4 vCPUs (AMD EPYC, Intel Xeon)."]}